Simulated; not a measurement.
{"property": "cleavage", "host": "AlN", "host_structure": "wurtzite", "plane": "(1 0 -1 1)", "series": ["The cleavage of wurtzite AlN", "The cleavage of wurtzite crystals on (1 0 -1 1)"], "definition": "The work of separation is the energy to part the crystal at a cut, per unit area, and so is the sum of the two new faces' energies. The rigid one moves the two sides apart with no atom relaxed, and the traction is its slope with the opening. The cut is the one with the lowest relaxed work that was found in the plane's own cell, and the lowest work also counts any wider cell that was searched. Griffith's toughness is the stress intensity at which a sharp mode-I crack on this plane releases the lowest work, by anisotropic elasticity in plane strain. It is given as a range over the directions of the crack's front. It leaves out lattice trapping and plastic flow, so a ductile metal's real toughness is far higher. The z axis is the plane's normal, so a slab's upper face is (1 0 -1 1).", "method": "r²SCAN in VASP 6.6.1 (a patched build), on 32 atoms that are 18.9 Å thick, in a cell of 3.10 × 5.86 Å at 75°, with about 12.5 Å of vacuum once they're apart. The learned potential PET-MAD ranked 13 cuts of the plane's own cell, and searched the lowest for other forms, in 138 relaxations from shakes and bursts of heat. It searched 2 doubled cells likewise, for reconstructions and stepped cuts, in 2876 more. r²SCAN then relaxed the starts that are listed, and every value and structure here is DFT's. No atom was added or removed, and a reconstruction of a longer period would be missed. Forms in which N or O pairs as in a molecule were left out, where there was any other. Proposed forms in which a layer peels off were left out, since in a metastable crystal they begin another phase. So were clean faces on which the search's heat or hard shakes had put an atom on another element's site, or sunk one metal below another, which takes diffusion. The slab's middle, with 8 of its atoms, was held as in the crystal. The rest was relaxed on 28 k-points, and the energy is on 72 k-points, with Gaussian smearing of 0.1 eV and, where its faces differ, a dipole correction. A relaxation had that only if the slab has a gap and its two vacuum levels differ by over 1 eV. The closed cell has the same points in the plane, and its cut was opened by lengthening its third vector, with fewer points along that as it opens. All values are from plane waves to 600 eV and the PAW datasets Al and N_GW_new. Stresses were corrected for the basis's Pulay stress. Moments, parallel on each face, were tried on the atoms that lose bonds, in the rigid cut and in any low slab with a gap under 0.6 eV. A magnetic state is given if it's over 4 meV lower, so where moments are just setting in, a traction can be too high by a few per cent of the peak. PBEsol and r²SCAN+rVV10 repeated the key energies, and the traction at r²SCAN's peak, as single points on its structures, strained to their own lattices, but for r²SCAN+rVV10, which is on r²SCAN's. HSE06 repeated the relaxed work on the unstrained structures and 12 k-points, with r²SCAN's change to the finer mesh added. The other functionals had the starting moments of r²SCAN's magnetic states, and tried no others. Bader's charges are from critic2. Neighbours are listed out to 2.30 Å, or to 1.22 times the nearest one's distance if that is more, and gaps are those on the k-mesh. There is no spin–orbit coupling, zero-point motion or temperature.", "known_errors": "On the cases calculated so far, the main method missed its check against published measurements, most of them taken from abstracts or at second hand: Griffith's toughness was off by 31% (0.18 MPa√m) at the median of 37 measured planes of brittle crystals, and too low in 25, and the order was right in 92% of the pairs whose measurements differ by over 30%. The plane of lowest toughness was one that is seen to cleave most readily in 36 of 47 crystals. In a sample of planes, a finer k-mesh or a thicker slab moved the work by under 1%, but by 3% where a face reconstructs deeply. Single points in a second code, our DFT code, on the same structures gave most works within 2%, and all within about 4%. With dispersion a slab still attracts its images: twice the vacuum raised such functionals' works by up to 0.013 J/m², which is 3% of a layered crystal's. A harder search of the wider cells was then added wherever a wider form competes, except in metallic elements, but such a plane may have a still lower one. The traction is that of the cut of the lowest rigid work, and on the learned potential another cut's peak is over 10% lower in 4% of planes.", "doubts": ["Some of these results are doubtful; see the notes after them."], "rigid_work_of_separation_J_per_m2": {"r2SCAN": 8.69, "PBEsol": 8.31, "r2SCAN+rVV10": 9.03}, "relaxed_work_of_separation_J_per_m2": {"r2SCAN": 6.9, "PBEsol": 6.66, "r2SCAN+rVV10": 7.29, "HSE06": 6.94}, "agreement_on_the_lowest_work": "The methods span 0.63 J/m², or 9% of their mean size.", "peak_traction_GPa": {"r2SCAN": 56.4, "PBEsol": 52.9, "r2SCAN+rVV10": 57.2}, "agreement_on_the_traction": "The methods span 4.3 GPa, or 8% of their mean size.", "opening_at_the_peak_r2SCAN_ang": 0.6, "Griffith_toughness_r2SCAN_MPa_sqrt_m": [1.56, 1.56], "stiffness_along_the_normal_r2SCAN_GPa": 390, "cut": {"bonds_broken_in_the_cell": "2 Al–N of 1.89 Å, 1 Al–N of 1.90 Å", "outermost_atoms": "1 Al on both faces", "gap_between_its_atomic_planes_ang": 0.39, "bonds_broken_per_nm2": 17.1, "rigid_work_per_broken_bond_r2SCAN_eV": 3.17}, "perfect_crystal_r2SCAN": {"space_group": "P6_3mc (186)", "conventional_cell_to_which_the_indices_refer": {"a_ang": 3.105, "c_ang": 4.975, "gamma": 120.0}, "gap_eV": 4.93, "atoms": [{"element": "Al", "neighbours_ang": "3 N at 1.887, 1 N at 1.899", "bader_charge_e": 2.41}, {"element": "N", "neighbours_ang": "3 Al at 1.887, 1 Al at 1.899", "bader_charge_e": -2.41}]}, "rigid_opening_r2SCAN": {"columns": ["opening_ang", "energy_J_per_m2", "traction_GPa", "gap_eV", "largest_moment_muB"], "rows": ["0 | 0.0 | 0.01 | 4.93 | –", "0.15 | 0.237 | 29.1 | 4.81 | –", "0.3 | 0.811 | 45.7 | 4.57 | –", "0.45 | 1.566 | 53.8 | 4.19 | –", "0.6 | 2.398 | 56.4 | 3.7 | –", "0.8 | 3.516 | 54.6 | 2.96 | –", "1.05 | 4.804 | 48.0 | 2.05 | –", "1.4 | 6.283 | 36.4 | 0.95 | –", "1.9 | 7.69 | 18.4 | 0.0 | 0.15", "2.6 | 8.348 | 4.28 | 0.0 | 0.31", "3.6 | 8.559 | 0.99 | 0.0 | 0.34", "apart | 8.687 | – | 0.0 | 0.32"]}, "starts_on_the_coarser_mesh_r2SCAN": [{"start": "the rigid cut", "work_J_per_m2": 7.09}, {"start": "the rigid cut", "cut": {"bonds_broken_in_the_cell": "2 Al–N of 1.89 Å, 1 Al–N of 1.90 Å", "outermost_atoms": "1 N on both faces", "gap_between_its_atomic_planes_ang": 0.39}, "work_J_per_m2": 7.52}, {"start": "a trial of moments", "work_J_per_m2": 6.9, "ended": "as the one given"}, {"start": "a trial of moments", "cut": {"bonds_broken_in_the_cell": "2 Al–N of 1.89 Å, 1 Al–N of 1.90 Å", "outermost_atoms": "1 N on both faces", "gap_between_its_atomic_planes_ang": 0.39}, "work_J_per_m2": 7.29}, {"start": "a shake of the best", "work_J_per_m2": 6.9}, {"start": "the potential's lowest", "cells": 2, "work_J_per_m2": 7.09}, {"start": "a trial of moments", "cells": 2, "work_J_per_m2": 6.9}, {"start": "the potential's lowest", "cells": 2, "cut": "another, which is stepped", "work_J_per_m2": 7.39}, {"start": "a trial of moments", "cells": 2, "cut": "another, which is stepped", "work_J_per_m2": 7.12}, {"start": "a trial of moments on every atom", "cells": 2, "cut": "another, which is stepped", "work_J_per_m2": 7.12}], "relaxed_slab_r2SCAN": {"slab_gap_eV": 0.0, "work_function_eV": {"upper_face": 4.02, "lower_face": 4.45}, "moment_muB_per_cell": 1.24, "outermost_atoms_of_the_upper_face": [{"element": "Al", "depth_ang": 0.0, "moved_outwards_ang": -0.34, "moved_sideways_ang": 1.01, "neighbours_ang": "2 N at 1.863, 1 N at 1.964", "bader_charge_e": 1.92, "moment_muB": 0.09}, {"element": "N", "depth_ang": 0.73, "moved_outwards_ang": 0.01, "moved_sideways_ang": 0.18, "neighbours_ang": "2 Al at 1.863, 1 Al at 1.904, 1 Al at 1.973", "bader_charge_e": -2.43, "moment_muB": 0.08}, {"element": "N", "depth_ang": 1.11, "moved_outwards_ang": 0.02, "moved_sideways_ang": 0.08, "neighbours_ang": "2 Al at 1.852, 1 Al at 1.920, 1 Al at 1.964", "bader_charge_e": -2.4, "moment_muB": 0.02}, {"element": "Al", "depth_ang": 1.82, "moved_outwards_ang": -0.19, "moved_sideways_ang": 0.15, "neighbours_ang": "1 N at 1.825, 2 N at 1.852, 1 N at 1.973", "bader_charge_e": 2.4, "moment_muB": 0.0}, {"element": "Al", "depth_ang": 1.85, "moved_outwards_ang": 0.17, "moved_sideways_ang": 0.02, "neighbours_ang": "1 N at 1.904, 3 N at 1.922", "bader_charge_e": 2.42, "moment_muB": 0.0}], "outermost_atoms_of_the_lower_face": [{"element": "Al", "depth_ang": 0.0, "moved_outwards_ang": -0.28, "moved_sideways_ang": 0.05, "neighbours_ang": "2 N at 1.784, 1 N at 1.796", "bader_charge_e": 2.33, "moment_muB": -0.01}, {"element": "N", "depth_ang": 0.24, "moved_outwards_ang": -0.01, "moved_sideways_ang": 0.05, "neighbours_ang": "2 Al at 1.784, 1 Al at 1.889", "bader_charge_e": -2.17, "moment_muB": 0.2}, {"element": "N", "depth_ang": 0.68, "moved_outwards_ang": -0.05, "moved_sideways_ang": 0.05, "neighbours_ang": "1 Al at 1.796, 2 Al at 1.844", "bader_charge_e": -2.08, "moment_muB": 0.27}, {"element": "Al", "depth_ang": 1.66, "moved_outwards_ang": 0.04, "moved_sideways_ang": 0.03, "neighbours_ang": "2 N at 1.844, 1 N at 1.899, 1 N at 1.941", "bader_charge_e": 2.41, "moment_muB": 0.0}, {"element": "Al", "depth_ang": 2.08, "moved_outwards_ang": 0.0, "moved_sideways_ang": 0.02, "neighbours_ang": "2 N at 1.877, 1 N at 1.889, 1 N at 1.924", "bader_charge_e": 2.41, "moment_muB": 0.0}], "structure": {"cell_ang": [[3.105, 0.0, 0.0], [1.552, 5.655, 0.0], [0.0, 0.0, 31.0]], "atoms_ang": ["Al -1.552 0.484 6.527", "N -1.552 -4.326 6.765", "N -1.552 -1.180 7.204", "Al 0.000 -1.360 8.182", "Al 0.000 1.731 8.611", "N 0.000 -3.005 9.130", "N 0.000 0.040 9.528", "Al 1.552 -0.053 10.572", "Al 1.552 2.994 10.977", "N 1.552 -1.723 11.500", "N 1.552 1.320 11.889", "Al 3.105 1.231 12.935", "Al 3.105 4.272 13.347", "N 3.105 -0.440 13.855", "N 3.105 2.601 14.249", "Al 4.657 2.509 15.318", "Al 4.657 5.550 15.712", "N 4.657 0.839 16.221", "N 4.657 3.880 16.615", "Al 6.210 3.788 17.683", "Al 6.210 6.834 18.054", "N 6.210 2.104 18.592", "N 6.210 5.181 18.985", "Al 7.762 5.098 20.029", "Al 7.762 8.070 20.437", "N 7.762 3.389 20.862", "N 7.762 6.412 21.452", "Al 9.315 6.366 22.587", "Al 9.315 9.538 22.618", "N 9.315 4.596 23.333", "N 9.315 7.898 23.716", "Al 10.867 8.630 24.441"]}}, "notes_on_the_results": {"doubts": ["The clean slab's relaxation reaches its held middle, whose bonds changed by up to 1.2% and whose forces reach 0.6 eV/Å. So a thicker slab may give a lower work.", "The cut's two faces differ, and charge or a field can pass between them through so thin a slab. The work may then depend on its thickness. The rigid cut has no gap, as is usual for a polar cut, whose work may be much lower with a stepped cut in a larger cell than was searched."]}, "run_times": ["r²SCAN relaxation of the crystal, in VASP (4 atoms): 196 s on 16 vCPUs (AMD EPYC).", "a search of cuts and their faces on the learned potential PET-MAD (32 atoms): 449 s on 16 vCPUs (AMD EPYC).", "r²SCAN relaxation of a slab, in VASP, 5 runs (32 atoms): 1,708 to 3,902 s each on 16 vCPUs (AMD EPYC).", "r²SCAN relaxation of a slab, from a shake, in VASP (32 atoms): 14,496 s on 16 vCPUs (AMD EPYC).", "r²SCAN single point of a slab, in VASP, 5 runs (32 atoms): 358 to 3,494 s each on 16 vCPUs (AMD EPYC).", "r²SCAN single point of the closed cell, in VASP, 2 runs (32 atoms): 96 to 444 s each on 16 vCPUs (AMD EPYC).", "r²SCAN single point of a partly opened cut, in VASP, 10 runs (32 atoms): 454 to 1,690 s each on 16 vCPUs (AMD EPYC, Intel Xeon).", "PBEsol relaxation of the crystal, in VASP (4 atoms): 38 s on 16 vCPUs (AMD EPYC).", "PBEsol single point of the closed cell, in VASP (32 atoms): 116 s on 16 vCPUs (AMD EPYC).", "PBEsol single point of a slab, in VASP, 3 runs (32 atoms): 851 to 1,082 s each on 16 vCPUs (AMD EPYC).", "PBEsol single point of a partly opened cut, in VASP (32 atoms): 169 s on 16 vCPUs (AMD EPYC).", "r²SCAN+rVV10 single point of the closed cell, in VASP (32 atoms): 386 s on 16 vCPUs (Intel Xeon).", "r²SCAN+rVV10 single point of a slab, in VASP, 3 runs (32 atoms): 933 to 7,966 s each on 16 vCPUs (AMD EPYC).", "r²SCAN+rVV10 single point of a partly opened cut, in VASP (32 atoms): 386 s on 16 vCPUs (AMD EPYC).", "HSE06 single point of the closed cell, in VASP (32 atoms): 508 s on 32 vCPUs (Intel Xeon).", "HSE06 single point of a slab, in VASP (32 atoms): 5,182 s on 32 vCPUs (AMD EPYC).", "a search of faces in a wider cell on the learned potential PET-MAD, 4 runs (64 atoms): 2,701 to 6,436 s each on 16 vCPUs (AMD EPYC).", "r²SCAN relaxation of a slab, in VASP, 5 runs (64 atoms): 1,044 to 9,352 s each on 32 vCPUs (AMD EPYC, Intel Xeon).", "r²SCAN relaxation of a slab, from a shake, in VASP (64 atoms): 2,980 s on 32 vCPUs (Intel Xeon).", "r²SCAN trial of moments, in VASP (64 atoms): 2,495 s on 32 vCPUs (AMD EPYC).", "r²SCAN phonons and stiffness of the unstrained crystal, in VASP (32 atoms): 849 s on 32 vCPUs (AMD EPYC)."]}